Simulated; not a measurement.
{"property": "segregation of a dopant, solute or vacancy to a planar fault", "host": "AlN", "host_structure": "wurtzite", "fault": "I2 stacking fault on (0 0 0 1)", "guest": "Ge on a site of N, at a charge of −1", "series": ["Guests on sites of N at the I2 stacking fault on (0 0 0 1) in wurtzite AlN"], "definition": "A segregation energy is that of the cell with the guest at a site, less that with it at the reference, 12.2 Å from the fault's middle. A negative one means that the fault binds the guest. The cell has a uniform background of opposite charge, and no free carriers. The record is for this charge alone, which needn't be the stable one. The fault is polar: in r²SCAN an electron's potential energy steps by −0.576 eV across it, as the height rises towards the cation face. So a negative guest lies 0.576 eV higher anywhere below the fault, until free carriers screen the step. Its energies are shifted to count from the crystal on the other side, with the repeated cell's own field taken out. Every method takes r²SCAN's step, so they agree more than they otherwise would.", "method": "r²SCAN, with plane waves and PAW, in a fixed periodic cell of 240 sites, in which the faults lie 25 Å apart and the guest 10.8 Å from its images. The learned potential PET-MAD, which knows no charge, relaxed 24 starts, with the guest or its neighbours pushed off each site. r²SCAN relaxed every atom, from each ideal site and from a form off it, shaken and without symmetry. The plane waves faded out smoothly about a cutoff of 510 eV, with Gaussian smearing of 0.01 eV, and energies are taken to zero width. The k-mesh was 2×2×1, shifted off Γ. The DFT code's search for lower electronic states ran on each final structure, and included magnetic ones. HSE06 and PBEsol repeated the main sites as single points on r²SCAN's structures, at 480 and 480 eV. The structures were scaled by 1.002 for PBEsol, which brings the pure host to that functional's own volume. There is no spin–orbit coupling, and no vibration or temperature. Neighbours are listed out to 2.30 Å, or to 1.22 times the nearest one's distance if that is more.", "known_errors": "No segregation energy has been checked against a measurement. Wider or longer cells moved ten guests' energies by 0.003 eV (3%) on average, and at most by 0.019. A search with about three times the starts, and harder shakes, changed one of 32 cases drawn at random by over 0.01 eV: an interstitial H, by 0.08. None of those guests had a lone pair.", "segregation_energy_on_the_site_nearest_the_fault's_middle_eV": {"r2SCAN": -0.011, "HSE06": -0.04, "PBEsol": -0.011}, "agreement": "The methods agree on the sign. They span 0.029, or 140% of their mean size.", "lowest_site_near_the_fault": {"height_ang": 2.21, "segregation_energy_eV": {"r2SCAN": -0.178, "HSE06": -0.185, "PBEsol": -0.155}}, "sites": [{"height_ang": -0.31, "segregation_energy_eV": {"r2SCAN": -0.011, "HSE06": -0.04, "PBEsol": -0.011}, "r2SCAN": {"without_the_guest": {"stacking": "cubic", "neighbours_ang": "3 Al at 1.894, 1 Al at 1.909", "bader_charge_e": -2.49}, "neighbours_ang": "3 Al at 2.200, 1 Al at 2.230", "move_off_the_site_ang": 0.0, "bader_charge_e": -2.77, "gap_on_a_mesh_that_misses_the_band_edges_eV": 2.41}}, {"height_ang": 2.21, "segregation_energy_eV": {"r2SCAN": -0.178, "HSE06": -0.185, "PBEsol": -0.155}, "r2SCAN": {"without_the_guest": {"stacking": "cubic", "neighbours_ang": "3 Al at 1.894, 1 Al at 1.908", "bader_charge_e": -2.5}, "neighbours_ang": "3 Al at 2.201, 1 Al at 2.217", "move_off_the_site_ang": 0.03, "bader_charge_e": -2.82, "gap_on_a_mesh_that_misses_the_band_edges_eV": 2.69}}, {"height_ang": -2.81, "segregation_energy_eV": {"r2SCAN": 0.462}, "r2SCAN": {"without_the_guest": {"stacking": "hexagonal", "neighbours_ang": "3 Al at 1.890, 1 Al at 1.896", "bader_charge_e": -2.5}, "neighbours_ang": "3 Al at 2.196, 1 Al at 2.234", "move_off_the_site_ang": 0.02, "bader_charge_e": -2.78, "gap_on_a_mesh_that_misses_the_band_edges_eV": 2.26}}, {"height_ang": 4.71, "segregation_energy_eV": {"r2SCAN": 0.015}, "r2SCAN": {"without_the_guest": {"stacking": "hexagonal", "neighbours_ang": "3 Al at 1.890, 1 Al at 1.896", "bader_charge_e": -2.5}, "neighbours_ang": "3 Al at 2.197, 1 Al at 2.220", "move_off_the_site_ang": 0.04, "bader_charge_e": -2.84, "gap_on_a_mesh_that_misses_the_band_edges_eV": 2.72}}, {"height_ang": -10.29, "segregation_energy_eV": {"r2SCAN": 0.578}, "r2SCAN": {"without_the_guest": {"stacking": "hexagonal", "neighbours_ang": "3 Al at 1.890, 1 Al at 1.896", "bader_charge_e": -2.5}, "neighbours_ang": "3 Al at 2.197, 1 Al at 2.230", "move_off_the_site_ang": 0.02, "bader_charge_e": -2.83, "gap_on_a_mesh_that_misses_the_band_edges_eV": 2.28}}, {"height_ang": 12.18, "role": "the reference", "stands_at_eV": 0.0, "r2SCAN": {"without_the_guest": {"stacking": "hexagonal", "neighbours_ang": "3 Al at 1.890, 1 Al at 1.896", "bader_charge_e": -2.5}, "neighbours_ang": "3 Al at 2.198, 1 Al at 2.230", "move_off_the_site_ang": 0.02, "bader_charge_e": -2.83, "gap_on_a_mesh_that_misses_the_band_edges_eV": 2.34}}], "clean_fault_r2SCAN": {"energy_mJ_per_m2": 210, "expansion_along_the_normal_ang": 0.069, "volume_for_each_site_ang3": 10.44}, "perfect_crystal_r2SCAN": {"space_group": "P6_3mc (186)", "unstrained_cell_to_which_the_indices_refer": {"a_ang": 3.107, "b_ang": 3.107, "c_ang": 4.979, "alpha": 90.0, "beta": 90.0, "gamma": 120.0}, "bulk_modulus_at_fixed_shape_and_sites_GPa": 211, "unstrained_gap_eV": 4.91}, "structures_r2SCAN": {"about": "The atoms are those nearest the guest, in Å from it, with z along the fault's normal.", "cell_ang": [[9.321, -5.382, 0.0], [0.0, 10.763, 0.0], [-1.554, -0.897, 24.964]], "at_a_height_of_-0.31_ang": ["Ge 0.000 0.000 0.000", "Al 1.797 1.038 0.731", "Al 0.000 -2.075 0.731", "Al -1.797 1.037 0.731", "Al 0.000 0.000 -2.230", "N -1.618 -0.934 -2.608", "N 1.618 -0.934 -2.608", "N 0.000 1.868 -2.608", "N 1.629 2.788 0.022", "N 3.229 0.017 0.022", "N -1.600 -2.805 0.022", "N 1.599 -2.805 0.022", "N -3.229 0.017 0.022", "N -1.629 2.788 0.023", "N 1.630 0.941 2.652", "N 0.000 -1.882 2.652", "N -1.630 0.941 2.652"], "at_the_reference": ["Ge 0.000 0.000 0.000", "Al -1.803 1.041 0.705", "Al 0.000 -2.081 0.705", "Al 1.802 1.041 0.705", "Al 0.000 0.000 -2.230", "Al 0.000 0.000 2.918", "N -1.644 0.949 2.595", "N 0.000 -1.898 2.595", "N 1.644 0.949 2.595", "N 1.612 0.931 -2.633", "N 0.000 -1.861 -2.633", "N -1.612 0.931 -2.633", "N 3.226 0.028 -0.004", "N -1.589 -2.808 -0.004", "N 1.589 -2.808 -0.004", "N 1.638 2.780 -0.004", "N -3.226 0.028 -0.004", "N -1.638 2.780 -0.004"]}, "run_times": ["r²SCAN relaxation of the perfect crystal, in the DFT code (4 atoms): 10 s on 8 vCPUs (AMD EPYC).", "r²SCAN relaxation of a fault, with single points of it and of the perfect crystal, in the DFT code, 2 runs (20 to 40 atoms): 39 to 118 s each on 16 vCPUs (AMD EPYC).", "a search of a guest's sites and forms on the learned potential PET-MAD (240 atoms): 301 s on 16 vCPUs (AMD EPYC).", "r²SCAN runs of the wide cell without a guest, in the DFT code, 2 runs (240 atoms): 18 to 79 s each on 16 vCPUs (AMD EPYC).", "r²SCAN relaxation and single point of a guest at one site, in the DFT code, 12 runs (240 atoms): 173 to 675 s each on 16 vCPUs (AMD EPYC, Intel Xeon).", "HSE06 single points on r²SCAN's structures, in the DFT code (240 atoms): 48 s on one H100.", "PBEsol search for the perfect crystal's volume, in the DFT code (4 atoms): 4 s on 8 vCPUs (AMD EPYC).", "PBEsol single points on r²SCAN's structures, in the DFT code, 3 runs (240 atoms): 78 to 144 s each on 16 vCPUs (AMD EPYC, Intel Xeon, Intel Xeon 6975P-C)."]}